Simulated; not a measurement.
{"reaction": "Al(C2H5)3 + O → Al(CH3CH)(C2H5)2 + OH", "what": "Abstraction in the gas: O takes H from C.", "about": "One reaction of two uncharged molecules in the gas. The first is a precursor for atomic layer or chemical vapour deposition, a fragment of one or the product of its earlier exchanges, and the other a co-reactant, etchant, by-product or radical that it may meet. Such reactions run where doses overlap, and are only analogues of those on a surface. The reaction was listed by rule, so the same pair may react faster in another way, and its molecules may never have been made. Each is taken as a monomer, though some, such as BH3 and many of Al's, dimerise. Formulas show which atoms are joined, and no multiple bonds.", "method": {"program": "PySCF 2.15.1, in Gaussian basis sets with density fitting. Elements beyond Kr have scalar-relativistic core potentials, and lighter ones no relativity.", "search": "The learned potential OrbMol-v2 searched each molecule's shapes, conformers and spins. It sought the path from random guesses with the bonds half made, and by drawing the free molecules together, and followed each saddle down on both sides. Isomers of one complex are taken to interconvert freely.", "structures": "The lowest few forms of each molecule and the lowest path's saddles were relaxed in ωB97X-D3(BJ), in def2-TZVP with def2-SVP on C and H. So were that path's intermediates, and the reactants' complex and the deepest one where the potential binds them by over 34 kJ/mol, in one whole spin. That functional also gave the harmonic vibrations (by finite differences), the dipoles, the Mayer bond orders and the Hirshfeld charges, whose free atoms are spherical, spin-restricted Hartree–Fock ones.", "energies": "Single points on those structures in def2-TZVPD, with no counterpoise correction. ωB97M-V is the main method, and each molecule has the spin that is lowest in it. Open shells are unrestricted, and so is a singlet saddle, pair's complex or molecule with a partly filled d shell, where ωB97X-D3(BJ) finds that lower. Those states were tested for stability only in that functional, from which the others start. The d⁰ molecules of Cr, Ru and Os were tested too, unless a doubt says otherwise, but are taken as open shells only where all four functionals prefer that by 8 kJ/mol or more, since exact exchange favours it. Other singlet molecules are restricted and untested. r²SCAN has no exact exchange, and usually puts barriers too low. Spin–orbit coupling is left out, but for the levels of free O, OH and halogen atoms, which are from separate first-order PBE0 runs in our DFT code.", "CCSD(T)": "On restricted Hartree–Fock orbitals with a frozen core, in def2-TZVPP, plus MP2's change on going to def2-QZVPP. It isn't extrapolated to a complete basis. Transition metals' outer s and p shells, and the d shells of Ga to Br and In to I, are correlated in these valence bases with no counterpoise correction, which overbinds their saddles and complexes (by up to 26 kJ/mol, or 39%, in a few tests in MP2).", "thermal_terms": "Ideal gases at 1 bar, of rigid rotors with unscaled harmonic vibrations, each in one conformer. The entropy of modes under about 100 cm⁻¹ is damped by Grimme's formula. All the methods share these terms.", "rates": "Transition-state theory from the free reactants over each saddle, with Eckart's tunnelling. That is in series with their meeting, as hard spheres 5 Å across, and with the products' parting, by detailed balance with such a meeting (or for a single product, with its falling apart at kT/h). They're forward rates, in the limit of high pressure, with any complex in a steady state. An error of 10 kJ/mol changes one eightfold at 300 °C. The shared entropies' error can be tenfold too, and isn't in the spread."}, "known_errors": ["Against measurements on small molecules, ωB97M-V missed three of our five marks. Its reaction enthalpies are off by 7 kJ/mol on average (8%) in 27 cases with no transition metal, which passed, and by 20 (24%) in 14 with one, which missed. Its 16 rates of abstraction are off threefold on average, which passed. Its 12 other rates are off twentyfold, and their changes between like cases by 106%, which missed. The worst are its only two of transition metals: Ti(NMe2)4 with NH3 is ten million times too slow, for no known reason, and Fe(CO)4 with H2, which changes spin, 20,000 times too fast. Its 20 activation energies are off by 7 kJ/mol (42%), which missed. In that order CCSD(T), which lacks that Ti case, is off by 6%, 16%, elevenfold, eightfold and 21%. Four more cases have no calculated rate. Nearly all the rates are of silanes and germanes, and none is of Mo, W, Ru, Rh or Ir, nor of an exchange between centres, a silylation, an addition to an oxo or a transfer of O.", "In 47 random cases with a rate, most of them small, a separate search from other random starts gave one over ten times higher in 1 (2%), by 300,000 times, and over ten times lower in 2.", "DFT refines only the potential's lowest saddle for a stage, unless that fails. "], "molecules": {"Al(C2H5)3": {"spin": "singlet", "reacting_bonds": ["C–H 1.11 Å, order 0.90"], "charges_e": ["Al +0.57", "C -0.26"], "dipole_D": 0.0, "symmetry_number": 3}, "O": {"spin": "triplet", "dipole_D": 0.0, "symmetry_number": 1}, "Al(CH3CH)(C2H5)2": {"spin": "doublet", "charges_e": ["Al +0.53"], "dipole_D": 0.62, "symmetry_number": 1}, "OH": {"spin": "doublet", "reacting_bonds": ["O–H 0.98 Å, order 0.99"], "charges_e": ["O -0.17"], "dipole_D": 1.75, "symmetry_number": 1}}, "reaction_enthalpy_at_298_K_kJ_mol": {"ωB97M-V": -43.9, "PW6B95-D3(BJ)": -44.6, "PBE0-D3(BJ)": -50.1, "r²SCAN-D4": -68.2, "CCSD(T)": -38.9, "range": "29.3 kJ/mol, 60% of their mean size", "signs": "agree"}, "of_which_zero_point_kJ_mol": -10.7, "reaction_entropy_at_298_K_J_mol_K": 32.6, "ωB97M-V_reaction_free_energy_at_1_bar_kJ_mol": {"100 °C": -56.2, "200 °C": -59.8, "300 °C": -63.5, "400 °C": -67.2}, "paths": [{"whole_spin": "triplet", "tries": 224, "path": "The lowest found. A lower one may exist.", "stages": [{"saddle_between": "the reactants' complex and the products' complex, by descents on the potential, whose saddle is like this one", "imaginary_mode_cm-1": "1604i", "enthalpy_over_the_free_reactants_at_298_K_kJ_mol": {"ωB97M-V": -150.5, "PW6B95-D3(BJ)": -161.8, "PBE0-D3(BJ)": -166.6, "r²SCAN-D4": -203.5, "range": "53.0 kJ/mol, 31% of their mean size", "signs": "agree"}, "of_which_zero_point_kJ_mol": -13.6, "entropy_at_298_K_J_mol_K": -110.6, "parting": ["C–H 1.28 Å, order 0.53"], "forming": ["O–H 1.24 Å, order 0.40"], "other_bonds_between_the_two": ["Al–O 1.77 Å, order 0.99"], "charge_on_the_first_reactants_atoms_e": 0.35, "spin_on_them": 1.4, "structure_Å": "Al 0.00 0.00 0.00; C 1.53 0.09 1.22; H 1.57 1.11 1.65; H 1.36 -0.57 2.09; C 2.86 -0.24 0.54; H 3.73 -0.16 1.23; H 3.06 0.44 -0.31; H 2.87 -1.26 0.13; C 0.16 0.61 -1.85; H 1.05 0.13 -2.30; H 0.42 1.69 -1.83; C -1.07 0.38 -2.73; H -1.96 0.88 -2.31; H -0.94 0.76 -3.76; H -1.32 -0.69 -2.81; C -0.58 -2.37 -0.20; H -1.45 -1.56 0.28; H -0.70 -2.59 -1.27; C 0.12 -3.28 0.74; H -0.43 -4.24 0.83; H 1.13 -3.52 0.38; H 0.20 -2.85 1.75; O -1.61 -0.38 0.64"}], "lowest_complexes_found": [{"what": "the products' complex", "enthalpy_over_the_free_reactants_at_298_K_kJ_mol": {"ωB97M-V": -289.6, "PW6B95-D3(BJ)": -294.7, "PBE0-D3(BJ)": -295.5, "r²SCAN-D4": -332.4, "range": "42.8 kJ/mol, 14% of their mean size", "signs": "agree"}, "entropy_at_298_K_J_mol_K": -91.6, "parting": ["C–H 3.95 Å, order 0.00"], "forming": ["O–H 0.96 Å, order 0.94"], "other_bonds_between_the_two": ["Al–O 1.72 Å, order 1.16"], "charge_on_the_first_reactants_atoms_e": 0.42, "spin_on_them": 1.97}, {"what": "the reactants' complex", "enthalpy_over_the_free_reactants_at_298_K_kJ_mol": {"ωB97M-V": -196.2, "PW6B95-D3(BJ)": -207.5, "PBE0-D3(BJ)": -203.9, "r²SCAN-D4": -238.6, "range": "42.4 kJ/mol, 20% of their mean size", "signs": "agree"}, "entropy_at_298_K_J_mol_K": -105.1, "parting": ["C–H 1.10 Å, order 0.93"], "forming": ["O–H 3.02 Å, order 0.00"], "other_bonds_between_the_two": ["Al–O 1.76 Å, order 1.08"], "charge_on_the_first_reactants_atoms_e": 0.31, "spin_on_them": 1.05}]}], "rates": {"°C": [100, 200, 300, 400], "log10_rate_constant_cm3_per_molecule_and_s": {"ωB97M-V": [-9.2, -9.2, -9.1, -9.1], "PW6B95-D3(BJ)": [-9.2, -9.2, -9.1, -9.1], "PBE0-D3(BJ)": [-9.2, -9.2, -9.1, -9.1], "r²SCAN-D4": [-9.2, -9.2, -9.1, -9.1], "range": [0.0, 0.0, 0.0, 0.0]}, "ωB97M-V_log10_chance_per_collision": [0.0, 0.0, 0.0, 0.0], "ωB97M-V_limited_at_300_°C_by": "the reactants' meeting, so this is only a ceiling, and the need to line up can make the real rate far lower", "ωB97M-V_tunnelling_factor_at_the_highest_saddle": [1.0, 1.0, 1.0, 1.0]}, "doubts": ["Some of these results are doubtful; see the notes after them."], "notes_on_the_results": {"doubts": ["Its highest saddle lies below the free reactants in electronic energy, where transition-state theory overstates the rate. No barrier was sought on the way into the complex before it.", "At 100 °C and 1 bar a complex's free energy in ωB97M-V is 199 kJ/mol under both the free reactants' and the products'. So once collisions have cooled it the pair can be held there, and the products may come far more slowly than this rate, which counts only free reactants."]}, "run_times": ["search over shapes, conformers and spins, with the learned potential OrbMol-v2, 3 runs (2 to 22 atoms): 9 to 98 s each on 4 vCPUs (AMD EPYC, Intel Xeon).", "ωB97X-D3(BJ) relaxations and vibrations, and single points in four functionals, in PySCF, 2 runs (21 to 22 atoms): 856 to 1,574 s each on 8 vCPUs (AMD EPYC).", "ωB97X-D3(BJ) relaxations and vibrations, and single points in four functionals, in PySCF, 2 runs (1 to 2 atoms): 5 to 7 s each on 4 vCPUs (AMD EPYC).", "search for a reaction's path, with the learned potential OrbMol-v2, 2 runs (23 atoms): 788 to 809 s each on 16 vCPUs (AMD EPYC).", "ωB97X-D3(BJ) saddle search and vibrations, and single points in four functionals, in PySCF (23 atoms): 2,780 s on 8 vCPUs (AMD EPYC).", "ωB97X-D3(BJ) relaxation of a complex, its vibrations, and single points in four functionals, in PySCF, 2 runs (23 atoms): 1,906 to 3,301 s each on 8 vCPUs (AMD EPYC, Intel Xeon).", "CCSD(T) in a triple-zeta basis, and MP2 in that and a quadruple-zeta one, in PySCF, 2 runs (21 to 22 atoms): 1,993 to 14,241 s each on 32 vCPUs (AMD EPYC).", "CCSD(T) in a triple-zeta basis, and MP2 in that and a quadruple-zeta one, in PySCF, 2 runs (1 to 2 atoms): 5 s each on 4 vCPUs (AMD EPYC)."]}